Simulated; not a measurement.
{"reaction": "Nb(CH3O)5 + AlH3 → NbH(CH3O)4 + AlH2(CH3O)", "what": "Exchange of ligands in the gas: CH3O on Nb changes places with H on the Al of AlH3.", "about": "One reaction of two uncharged molecules in the gas. The first is a precursor for atomic layer or chemical vapour deposition, a fragment of one or the product of its earlier exchanges, and the other a co-reactant, etchant, by-product or radical that it may meet. Such reactions run where doses overlap, and are only analogues of those on a surface. The reaction was listed by rule, so the same pair may react faster in another way, and its molecules may never have been made. Each is taken as a monomer, though some, such as BH3 and many of Al's, dimerise. Formulas show which atoms are joined, and no multiple bonds.", "method": {"program": "PySCF 2.15.1, in Gaussian basis sets with density fitting. Elements beyond Kr have scalar-relativistic core potentials, and lighter ones no relativity.", "search": "The learned potential OrbMol-v2 searched each molecule's shapes, conformers and spins. It sought the path from random guesses with the bonds half made, and by drawing the free molecules together, and followed each saddle down on both sides. Isomers of one complex are taken to interconvert freely.", "structures": "The lowest few forms of each molecule and the lowest path's saddles were relaxed in ωB97X-D3(BJ), in def2-TZVP with def2-SVP on C and H. So were that path's intermediates, and the reactants' complex and the deepest one where the potential binds them by over 34 kJ/mol, in one whole spin. That functional also gave the harmonic vibrations (by finite differences), the dipoles, the Mayer bond orders and the Hirshfeld charges, whose free atoms are spherical, spin-restricted Hartree–Fock ones.", "energies": "Single points on those structures in def2-TZVPD, with no counterpoise correction. ωB97M-V is the main method, and each molecule has the spin that is lowest in it. Open shells are unrestricted, and so is a singlet saddle, pair's complex or molecule with a partly filled d shell, where ωB97X-D3(BJ) finds that lower. Those states were tested for stability only in that functional, from which the others start. The d⁰ molecules of Cr, Ru and Os were tested too, unless a doubt says otherwise, but are taken as open shells only where all four functionals prefer that by 8 kJ/mol or more, since exact exchange favours it. Other singlet molecules are restricted and untested. r²SCAN has no exact exchange, and usually puts barriers too low. Spin–orbit coupling is left out, but for the levels of free O, OH and halogen atoms, which are from separate first-order PBE0 runs in our DFT code.", "thermal_terms": "Ideal gases at 1 bar, of rigid rotors with unscaled harmonic vibrations, each in one conformer. The entropy of modes under about 100 cm⁻¹ is damped by Grimme's formula. All the methods share these terms.", "rates": "Transition-state theory from the free reactants over each saddle, with Eckart's tunnelling. That is in series with their meeting, as hard spheres 5 Å across, and with the products' parting, by detailed balance with such a meeting (or for a single product, with its falling apart at kT/h). They're forward rates, in the limit of high pressure, with any complex in a steady state. An error of 10 kJ/mol changes one eightfold at 300 °C. The shared entropies' error can be tenfold too, and isn't in the spread."}, "known_errors": ["Against measurements on small molecules, ωB97M-V missed three of our five marks. Its reaction enthalpies are off by 7 kJ/mol on average (8%) in 27 cases with no transition metal, which passed, and by 20 (24%) in 14 with one, which missed. Its 16 rates of abstraction are off threefold on average, which passed. Its 12 other rates are off twentyfold, and their changes between like cases by 106%, which missed. The worst are its only two of transition metals: Ti(NMe2)4 with NH3 is ten million times too slow, for no known reason, and Fe(CO)4 with H2, which changes spin, 20,000 times too fast. Its 20 activation energies are off by 7 kJ/mol (42%), which missed. In that order CCSD(T), which lacks that Ti case, is off by 6%, 16%, elevenfold, eightfold and 21%. Four more cases have no calculated rate. Nearly all the rates are of silanes and germanes, and none is of Mo, W, Ru, Rh or Ir, nor of an exchange between centres, a silylation, an addition to an oxo or a transfer of O.", "In 47 random cases with a rate, most of them small, a separate search from other random starts gave one over ten times higher in 1 (2%), by 300,000 times, and over ten times lower in 2.", "DFT refines only the potential's lowest saddle for a stage, unless that fails. "], "molecules": {"Nb(CH3O)5": {"spin": "singlet", "reacting_bonds": ["Nb–O 1.90 Å, order 0.96"], "charges_e": ["Nb +1.00"], "dipole_D": 1.19, "symmetry_number": 1}, "AlH3": {"spin": "singlet", "reacting_bonds": ["Al–H 1.59 Å, order 0.95"], "charges_e": ["Al +0.49"], "dipole_D": 0.0, "symmetry_number": 6}, "NbH(CH3O)4": {"spin": "singlet", "reacting_bonds": ["Nb–H 1.77 Å, order 0.95"], "charges_e": ["Nb +0.90"], "dipole_D": 1.81, "symmetry_number": 1}, "AlH2(CH3O)": {"spin": "singlet", "reacting_bonds": ["Al–O 1.69 Å, order 1.17"], "charges_e": ["Al +0.56"], "dipole_D": 1.04, "symmetry_number": 1}}, "reaction_enthalpy_at_298_K_kJ_mol": {"ωB97M-V": -21.9, "PW6B95-D3(BJ)": -20.3, "PBE0-D3(BJ)": -20.0, "r²SCAN-D4": -15.3, "range": "6.6 kJ/mol, 34% of their mean size", "signs": "agree"}, "of_which_zero_point_kJ_mol": 5.9, "reaction_entropy_at_298_K_J_mol_K": 28.0, "ωB97M-V_reaction_free_energy_at_1_bar_kJ_mol": {"100 °C": -32.3, "200 °C": -35.0, "300 °C": -37.5, "400 °C": -40.0}, "paths": [{"whole_spin": "singlet", "tries": 88, "path": "The lowest found. A lower one may exist.", "stages": [{"no_barrier": "On the potential the free reactants can fall together into an intermediate with both the old and the new bonds with no barrier. ωB97X-D3(BJ) single points at 22 places on that approach, from +4 to -200 kJ/mol over those molecules in their lowest spins, show none over 4 kJ/mol, though one between two of them wouldn't show, and that functional and basis tend to bind more than ωB97M-V does."}, {"no_barrier": "On the potential the free products can fall together into an intermediate with both the old and the new bonds with no barrier. ωB97X-D3(BJ) single points at 23 places on that approach, from +5 to -181 kJ/mol over those molecules in their lowest spins, show none over 4 kJ/mol, though one between two of them wouldn't show, and that functional and basis tend to bind more than ωB97M-V does."}], "lowest_complexes_found": [{"what": "the products' complex", "enthalpy_over_the_free_reactants_at_298_K_kJ_mol": {"ωB97M-V": -199.4, "PW6B95-D3(BJ)": -195.8, "PBE0-D3(BJ)": -188.3, "r²SCAN-D4": -189.6, "range": "11.1 kJ/mol, 6% of their mean size", "signs": "agree"}, "entropy_at_298_K_J_mol_K": -181.5, "parting": ["Nb–O 2.16 Å, order 0.40", "Al–H 2.87 Å, order 0.00"], "forming": ["Nb–H 1.79 Å, order 0.96", "Al–O 1.83 Å, order 0.67"], "other_bonds_between_the_two": ["O–Al 1.83 Å, order 0.67"], "charge_on_the_first_reactants_atoms_e": 0.18}, {"what": "an intermediate with both the old and the new bonds", "enthalpy_over_the_free_reactants_at_298_K_kJ_mol": {"ωB97M-V": -167.0, "PW6B95-D3(BJ)": -171.0, "PBE0-D3(BJ)": -168.1, "r²SCAN-D4": -171.0, "range": "4.0 kJ/mol, 2% of their mean size", "signs": "agree"}, "entropy_at_298_K_J_mol_K": -169.2, "parting": ["Nb–O 2.16 Å, order 0.38", "Al–H 1.69 Å, order 0.55"], "forming": ["Nb–H 2.03 Å, order 0.41", "Al–O 1.82 Å, order 0.68"], "other_bonds_between_the_two": ["Nb–Al 2.95 Å, order 0.23"], "charge_on_the_first_reactants_atoms_e": 0.16}]}], "rates": {"no_saddle": "The methods enter only by the reaction's free energy, so their agreement says nothing of the rate's error.", "°C": [100, 200, 300, 400], "log10_rate_constant_cm3_per_molecule_and_s": {"hard spheres": [-9.4, -9.3, -9.3, -9.2]}, "ωB97M-V_log10_chance_per_collision": [0.0, 0.0, 0.0, 0.0], "ωB97M-V_limited_at_300_°C_by": "the reactants' meeting, so this is only a ceiling, and the need to line up can make the real rate far lower"}, "doubts": ["Some of these results are doubtful; see the notes after them."], "notes_on_the_results": {"doubts": ["At 100 °C and 1 bar a complex's free energy in ωB97M-V is 99 kJ/mol under both the free reactants' and the products'. So once collisions have cooled it the pair can be held there, and the products may come far more slowly than this rate, which counts only free reactants."]}, "run_times": ["search over shapes, conformers and spins, with the learned potential OrbMol-v2 (26 atoms): 207 s on 16 vCPUs (AMD EPYC).", "ωB97X-D3(BJ) relaxations and vibrations, and single points in four functionals, in PySCF (26 atoms): 2,175 s on 16 vCPUs (AMD EPYC).", "search over shapes, conformers and spins, with the learned potential OrbMol-v2, 3 runs (4 to 22 atoms): 13 to 110 s each on 4 vCPUs (AMD EPYC, Intel Xeon).", "ωB97X-D3(BJ) relaxations and vibrations, and single points in four functionals, in PySCF, 2 runs (4 to 8 atoms): 15 to 79 s each on 4 vCPUs (AMD EPYC, Intel Xeon).", "ωB97X-D3(BJ) relaxations and vibrations, and single points in four functionals, in PySCF (22 atoms): 2,327 s on 8 vCPUs (Intel Xeon).", "search for a reaction's path, with the learned potential OrbMol-v2 (30 atoms): 1,163 s on 16 vCPUs (AMD EPYC).", "ωB97X-D3(BJ) single points along a path, in PySCF, 2 runs (30 atoms): 844 to 851 s each on 16 vCPUs (Intel Xeon).", "ωB97X-D3(BJ) relaxation of a complex, its vibrations, and single points in four functionals, in PySCF, 2 runs (30 atoms): 3,755 to 3,772 s each on 16 vCPUs (AMD EPYC, Intel Xeon)."]}